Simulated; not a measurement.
{"material": "Pnma PtSi(101) on Pnma Sn₂S₃(101)", "family": "metals on semiconductors and insulators", "design": {"substrate": "Sn2S3", "film": "PtSi", "fit": 1}, "method": "One abrupt interface between two stoichiometric slabs in vacuum, at 0 K, with the film strained to the substrate. Indices are on the axes of each space group's standard setting. Each crystal was relaxed beforehand in r²SCAN+rVV10 in VASP. The learned potential PET-MAD ranked its faces and endings, and with D3 chose the arrangement, and but for magnetic metals and some other magnets set the film's thinning and inner displacements and each slab's far face, which DFT holds as they are. r²SCAN+rVV10 in our DFT code (PAW, 480 eV, dipole correction) relaxed up to 6 Å on each side of the interface, and the same atoms of each slab alone, for up to three pairs of endings. The values are those of the pair with the highest work of separation less the cost of its two cuts, which is the potential's less what the bare slabs gain in DFT. Band edges are those of the unstrained bulk crystals in HSE06, plus any spin–orbit shift from r²SCAN in VASP, lined up by the atoms' potentials in each slab's middle, and followed to the interface along any field there.", "check_against_measurements": {"summary": "The barriers were compared with published measurements on 249 pairs, whatever face was measured and with a pair's two barriers related by its measured gap, and were 0.45 eV off for electrons and 0.53 for holes (root mean square), with the largest misses on wide gaps. Their differences between two substrates under one metal beat predicting none, though for electrons only narrowly without the gaps of over 5 eV, but those between two metals on one substrate didn't: they were 0.44 eV off against 0.38, though 70% of those measured at 0.2 eV or more had the right sign. The works were compared with those of 62 pairs, mostly from liquid drops on ceramics or glass and then raised by 28% (the median by which the solid metals' calculated surface energies exceed their liquids' measured surface tensions), and were 0.76 J/m² too high on average, most of all on nitrides, SiC and diamond, and their differences were worse than predicting none (1.04 against 0.54 J/m²). The dipole is unchecked. Where two metals' barriers were calculated to differ by 0.65 eV or more, the measured difference was typically a third of that, so a ranking of metals is the calculation's, and may not hold in real contacts. The 25 electron barriers that were calculated at 0.6 eV or less, with 1.5 eV or more for holes, were 0.5 eV too low on average. About a fifth of the library was added after this comparison: most of its magnets, ordered alloys and semimetals, every crystal of over 24 atoms, and those with Pr, Nd or a noble gas. Eleven electron barriers with those metals, seven of them Cr's, were then 0.77 eV off, or 0.43 without Cr on BN, which was 2.2 eV too low. Three more were stopped unfinished.", "properties": {"electron barrier": {"bar": "missed, with an error in a change of substrate of 0.63 eV, against a bar of 0.40 and 1.31 for predicting no change", "least_change_taken_as_resolved": "0.65 eV"}, "hole barrier": {"bar": "missed, with an error in a change of substrate of 0.80 eV, against a bar of 0.40 and 1.71 for predicting no change", "least_change_taken_as_resolved": "0.8 eV"}}, "failed": {"a barrier's change between two metals on one substrate": "an error of 0.44 eV, against a bar of 0.40 and 0.38 for predicting no change", "work of separation": "an error in a change of 1.04 J/m², against a bar of 0.45 and 0.54 for predicting no change"}}, "known_limit": "Against measurements of liquid metals on crystals with a gap, this method's works of separation did worse than predicting no change. They are those of ideal, clean faces, and can be many times the measured ones, above all on diamond, SiC and nitrides.", "warnings": ["Nothing tests how far the two crystals would react in time, or whether this interface could be grown. Other faces, endings or oxygen contents can give very different values."], "caution": "Some of these results are doubtful; see the notes after them.", "substrate": {"formula": "Sn2S3", "space_group": "Pnma", "lattice_lengths_A": [8.954, 3.755, 14.103], "face": "(101)", "cells_in_the_ending": 1, "outer_planes_before_relaxing": "Sn, S at 1.1 Å, SnS₂ at 2.4 Å", "on_the_relaxed_bare_face": "each element's outermost atom lies at a depth of 0.0 Å for Sn and 0.9 Å for S", "hse06_gap_eV": 1.22, "r2scan_rvv10_gap_without_spin_orbit_coupling_eV": 0.81, "spin_orbit_coupling_included": true, "bare_ionisation_energy_eV": 5.07, "bare_electron_affinity_eV": 3.85}, "film": {"formula": "PtSi", "space_group": "Pnma", "lattice_lengths_A": [5.611, 3.606, 5.932], "face": "(101)", "cells_in_the_ending": 1, "outer_planes_before_relaxing": "Pt₂Si, Si at 0.9 Å, Si at 1.7 Å, Pt₂Si at 2.5 Å", "on_the_relaxed_bare_face": "each element's outermost atom lies at a depth of 0.0 Å for Si and 0.1 Å for Pt", "note": "The lattice lengths are the unstrained crystal's, and the bare levels the strained film's.", "bare_work_function_eV": 5.11}, "fit": "2 cells of PtSi(101) on 1 of Sn₂S₃(101), with [010] along [010], in 62.7 Å² and 108 atoms; the film is strained by +4.1% and +2.3% in the plane and −2.8% along its normal", "values": {"electron_barrier_eV": 0.62, "hole_barrier_eV": 0.6, "work_of_separation_J_per_m2": 0.75, "shortest_distance_across_A": 2.52, "interface_dipole_eV": 0.65}, "standard_errors": {}, "definitions": {"electron_barrier_eV": "The substrate's conduction edge less the Fermi level.", "hole_barrier_eV": "The Fermi level less the substrate's valence edge.", "work_of_separation_J_per_m2": "The energy to part the interface into two relaxed slabs, with the film still strained.", "shortest_distance_across_A": "The shortest distance between an atom of the substrate and one of the film.", "interface_dipole_eV": "How far joining raises the film's levels against the substrate's, from where a common vacuum level puts them."}, "search": ["the learned potential PET-MAD, with D3's dispersion, relaxed 32 placings, and has a work of separation of 0.74 J/m² for this one", "Sn₂S₃ ends, before relaxing and in one cell of its face, in Sn, S at 1.1 Å, SnS₂ at 2.4 Å", "PtSi ends, before relaxing and in one cell of its face, in Pt₂Si, Si at 0.9 Å, Si at 1.7 Å, Pt₂Si at 2.5 Å"], "other_endings": [], "bonding": "shortest distance across 2.52 Å (Pt–S, the film's atom first); contacts within 1.17 times their covalent radii and 0.7 Å of both atoms' shortest: Pt–S 3.2 per nm² at 2.52–2.54 Å, Pt–Sn 4.8 per nm² at 2.63–2.72 Å", "structure": {"cell_A": [[3.755, 0.0, 0.0], [0.0, 16.705, 0.0], [0.0, 0.0, 50.4]], "symbols": "Sn S S S Sn Sn S Sn S S S S Sn S Sn Sn S S Sn S S Sn S S Sn Sn S Sn S S S S Sn S Sn Sn S S Sn S S Sn S S Sn Sn S Sn S S S S Sn S Sn Sn S S S Sn Pt Pt Si Si Si Si Pt Pt Pt Pt Si Si Si Si Pt Pt Pt Pt Si Si Si Si Pt Pt Pt Pt Si Si Si Si Pt Pt Pt Pt Si Si Si Si Pt Pt Pt Pt Si Si Si Si Pt Pt", "substrate_atoms": 60, "positions_from_the_learned_potential_A": [[0.95, 12.47, 7.08], [2.82, 10.97, 8.03], [0.94, 5.2, 9.27], [0.94, 13.75, 9.34], [0.94, 7.85, 9.53], [2.82, 12.24, 10.28], [2.82, 2.43, 10.89], [2.82, 4.97, 11.0], [0.94, 10.69, 11.17], [2.82, 7.53, 11.3], [0.94, 16.43, 12.44], [2.82, 13.38, 12.54], [0.94, 2.23, 12.68], [0.94, 4.82, 12.81], [0.94, 11.83, 13.5], [2.82, 16.04, 14.22], [2.82, 10.33, 14.38], [2.82, 2.07, 14.44], [0.94, 7.5, 14.5], [0.94, 13.15, 15.62], [2.82, 6.05, 15.65], [2.82, 11.69, 16.76], [0.94, 0.42, 16.83], [0.94, 8.87, 16.89], [0.94, 3.16, 17.05], [2.82, 7.37, 17.78], [2.82, 14.38, 18.46], [2.82, 0.25, 18.57], [0.94, 5.84, 18.76], [2.82, 2.74, 18.86], [0.94, 11.65, 19.97], [2.82, 8.56, 20.07], [0.94, 14.15, 20.26], [0.94, 0.02, 20.37], [0.94, 7.03, 21.04], [2.82, 11.24, 21.78], [2.82, 5.53, 21.94], [2.82, 13.98, 22.0], [0.94, 2.71, 22.06], [0.94, 8.35, 23.18], [2.82, 1.25, 23.21], [2.82, 6.89, 24.32], [0.94, 12.33, 24.39], [0.94, 4.07, 24.45], [0.94, 15.07, 24.61], [2.82, 2.58, 25.28], [2.82, 9.66, 26.8], [2.82, 12.25, 26.23], [0.94, 1.06, 26.29], [2.82, 14.75, 26.38], [0.94, 7.4, 29.09], [2.82, 3.98, 27.38], [0.94, 9.99, 28.6], [0.94, 12.42, 28.09], [0.94, 2.51, 28.33], [2.82, 7.62, 30.79], [2.82, 1.04, 29.45], [2.82, 10.15, 30.59], [0.94, 4.12, 30.26], [2.83, 2.63, 31.34], [0.94, 11.81, 43.23], [2.84, 7.53, 43.18], [2.82, 13.36, 43.32], [2.85, 9.96, 42.69], [0.96, 7.83, 41.86], [0.96, 12.67, 41.09], [0.97, 10.15, 40.93], [2.84, 14.24, 40.89], [0.95, 7.72, 39.44], [2.85, 11.83, 39.39], [2.84, 9.37, 39.31], [2.85, 14.25, 38.55], [0.97, 12.14, 37.86], [0.9, 8.7, 37.12], [1.01, 14.56, 37.03], [2.7, 10.34, 36.96], [0.8, 12.13, 35.49], [2.9, 7.94, 35.47], [2.74, 13.72, 35.31], [2.83, 10.32, 34.53], [0.97, 8.18, 33.75], [0.87, 13.08, 33.07], [0.95, 10.55, 33.09], [2.74, 14.62, 33.18], [0.94, 3.46, 43.23], [2.84, 15.88, 43.18], [2.82, 5.01, 43.32], [2.85, 1.61, 42.69], [0.96, 16.19, 41.86], [0.96, 4.32, 41.09], [0.97, 1.8, 40.93], [2.84, 5.89, 40.89], [0.95, 16.07, 39.44], [2.85, 3.48, 39.39], [2.84, 1.01, 39.31], [2.85, 5.9, 38.55], [0.97, 3.79, 37.86], [0.91, 0.33, 37.13], [1.0, 6.22, 37.02], [2.72, 2.0, 37.02], [0.83, 3.81, 35.54], [2.89, 16.25, 35.51], [2.77, 5.43, 35.31], [2.84, 1.87, 34.66], [0.97, 16.45, 33.76], [0.9, 4.83, 33.26], [0.96, 2.26, 33.25], [2.77, 6.4, 33.11]], "relaxed_positions_A": [[0.95, 12.47, 7.08], [2.82, 10.97, 8.03], [0.94, 5.2, 9.27], [0.94, 13.75, 9.34], [0.94, 7.85, 9.53], [2.82, 12.24, 10.28], [2.82, 2.43, 10.89], [2.82, 4.97, 11.0], [0.94, 10.69, 11.17], [2.82, 7.53, 11.3], [0.94, 16.43, 12.44], [2.82, 13.38, 12.54], [0.94, 2.23, 12.68], [0.94, 4.82, 12.81], [0.94, 11.83, 13.5], [2.82, 16.04, 14.22], [2.82, 10.33, 14.38], [2.82, 2.07, 14.44], [0.94, 7.5, 14.5], [0.94, 13.15, 15.62], [2.82, 6.05, 15.65], [2.82, 11.69, 16.76], [0.94, 0.42, 16.83], [0.94, 8.87, 16.89], [0.94, 3.16, 17.05], [2.82, 7.37, 17.78], [2.82, 14.38, 18.46], [2.82, 0.25, 18.57], [0.94, 5.84, 18.76], [2.82, 2.74, 18.86], [0.94, 11.65, 19.97], [2.82, 8.56, 20.07], [0.94, 14.15, 20.26], [0.94, 0.02, 20.37], [0.94, 7.03, 21.04], [2.82, 11.24, 21.78], [2.82, 5.53, 21.94], [2.82, 13.98, 22.0], [0.94, 2.71, 22.06], [0.94, 8.35, 23.18], [2.82, 1.25, 23.21], [2.82, 6.89, 24.32], [0.94, 12.33, 24.39], [0.94, 4.07, 24.45], [0.94, 15.07, 24.61], [2.82, 2.57, 25.3], [2.81, 9.8, 26.93], [2.81, 12.33, 26.26], [0.95, 1.04, 26.28], [2.82, 14.84, 26.34], [0.85, 7.37, 29.47], [2.84, 3.89, 27.42], [0.93, 10.21, 28.72], [0.94, 12.67, 28.01], [0.97, 2.41, 28.39], [2.73, 7.57, 31.08], [2.85, 0.95, 29.5], [2.72, 10.1, 31.53], [1.01, 4.01, 30.29], [2.85, 2.53, 31.45], [0.92, 11.55, 43.37], [2.83, 7.27, 43.33], [2.81, 13.1, 43.46], [2.83, 9.7, 42.84], [0.95, 7.58, 42.01], [0.95, 12.42, 41.23], [0.96, 9.89, 41.08], [2.82, 13.98, 41.04], [0.94, 7.46, 39.59], [2.83, 11.57, 39.54], [2.83, 9.11, 39.45], [2.83, 13.99, 38.7], [0.95, 11.89, 38.01], [0.87, 8.46, 37.28], [1.02, 14.33, 37.16], [2.69, 10.11, 37.12], [0.84, 11.91, 35.61], [2.82, 7.7, 35.66], [2.76, 13.54, 35.44], [2.71, 10.11, 34.7], [0.9, 7.94, 33.97], [0.65, 12.87, 33.18], [0.82, 10.32, 33.22], [2.47, 14.35, 33.28], [0.92, 3.2, 43.37], [2.83, 15.62, 43.33], [2.81, 4.75, 43.46], [2.83, 1.35, 42.84], [0.95, 15.93, 42.01], [0.95, 4.06, 41.23], [0.96, 1.54, 41.08], [2.82, 5.63, 41.04], [0.94, 15.81, 39.59], [2.83, 3.22, 39.54], [2.83, 0.76, 39.45], [2.83, 5.64, 38.7], [0.95, 3.53, 38.01], [0.89, 0.1, 37.29], [0.97, 5.98, 37.19], [2.7, 1.75, 37.15], [0.82, 3.59, 35.68], [3.01, 16.02, 35.56], [2.74, 5.19, 35.47], [2.83, 1.68, 34.79], [1.05, 16.36, 33.87], [0.87, 4.64, 33.38], [0.96, 2.11, 33.36], [2.74, 6.21, 33.32]], "largest_force_eV_per_A": 0.031}, "notes_on_the_results": {"warnings": ["The joined cell has rearranged, moving an atom of S in Sn₂S₃ by 2.2 Å, and another search could end elsewhere.", "The crystals have begun to react or mix, and the values include that. These atoms have lost at least half of their shortest bonds to their own crystal, and are bonded to the other: 1 S of Sn₂S₃ (from Sn to Pt)."]}, "run_times": ["structure search with the learned potential PET-MAD and D3 (108 atoms): 300 s on 16 vCPUs (AMD EPYC).", "r²SCAN+rVV10 potentials and edges of a bulk crystal in our DFT code (20 atoms): 20 s on 16 vCPUs (AMD EPYC).", "HSE06 band edges of a bulk crystal in our DFT code (20 atoms): 7 s on 60 vCPUs (AMD EPYC).", "r²SCAN+rVV10 relaxation of a slab in our DFT code, 3 runs (48 to 108 atoms): 122 to 1,166 s each on 16 vCPUs (Intel Xeon).", "r²SCAN+rVV10 single point of a slab in our DFT code, 3 runs (48 to 108 atoms): 50 to 301 s each on 16 vCPUs (Intel Xeon)."]}